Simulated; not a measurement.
{"formula": "TlBa3IrO6", "space_group": "R-3c", "property": "orbital make-up of the electronic states", "method": {"name": "r²SCAN, with Löwdin's projections of the states", "program": "our DFT code", "known_error": "In our tests on 61 crystals, our DFT code and VASP agreed within 0.05 eV on a centre and 1 point on a share nine times in ten, but another choice of orbitals often changes a share by 10 to 60% of itself, and typically moves a centre by 0.1 eV, or by 0.3 for an early metal's d and 0.7 for a metal's p."}, "notes": ["Our DFT code projects the states on free atoms' orbitals, made orthogonal by Löwdin's method, and our own script averages over energy, so counts and shares are approximate.", "A shell's centre is the mean energy of the middle 80% of its filled states, over all its element's atoms, and its marks are the means around their 10% and 90% points. Its count includes its share of the bonds, so a formally empty shell has one too.", "What a shell has below the lowest energy that is counted, as in the 2s bands of N, O and F, is left out, so its count can be short.", "Energies are from the valence-band top, and states are counted down to −12 eV, or −17 for Tl 6s and Ba 5p. A shell may have gaps between its marks, so its centre is a mean and needn't be a level. Weight in a distant band can pull a mark far out, and the centre too.", "The shares of the highest filled and the lowest empty state are means over any states that are degenerate with them. Those within 0.3 eV can differ, since a flatter band nearby can outweigh that state.", "The rest of the states lies in shells that aren't named, such as most elements' outer s, or in no orbital, as between the atoms. Most metals' empty p shells aren't projected on, so their neighbours' counts and shares take in part of that weight.", "The empty d shell of Ba is projected on for the shares, and not for the counts.", "The d shell of Ba is wide enough to take in part of the neighbours' states, so its weight in the filled states can be too high.", "These states are calculated without spin–orbit coupling, which would split Ba 5p, Ir 5d and Tl 6p."], "caution": "The crystal's structure or ground state is in some doubt; see the notes after the results.", "structure": {"cell": {"a": 10.06, "c": 12.36}, "sites": [["Tl", "6a", 0, 0, 0.25], ["Ba", "18e", 0.3624, 0, 0.25], ["Ir", "6b", 0, 0, 0], ["O", "36f", 0.0148, 0.1649, 0.3937]], "relaxed_in": "r²SCAN", "starting_structure": "a guess, made by putting other elements into another crystal's structure, and relaxing or resizing it with learned potentials"}, "values": {"filled_shells": {"Tl 6s": {"electrons_per_atom": 1.1, "centre_eV": -5.89, "lower_mark_eV": -7.3, "upper_mark_eV": -1.3}, "Tl 6p": {"electrons_per_atom": 0.8, "centre_eV": -3.59, "lower_mark_eV": -5.4, "upper_mark_eV": -0.4}, "Ba 5p": {"electrons_per_atom": 5.9, "centre_eV": -12.39, "lower_mark_eV": -12.8, "upper_mark_eV": -11.1}, "Ir 5d": {"electrons_per_atom": 6.9, "centre_eV": -2.74, "lower_mark_eV": -5.6, "upper_mark_eV": -0.2}, "O 2p": {"electrons_per_atom": 5.0, "centre_eV": -3.49, "lower_mark_eV": -5.6, "upper_mark_eV": -1.8}}, "shares_within_0.3_eV_of_the_valence_band_top_percent": {"Ir 5d": 58, "O 2p": 35, "Ba 5d": 3, "Tl 6p": 1, "the rest": 3}, "shares_within_0.3_eV_of_the_conduction_band_bottom_percent": {"O 2p": 43, "Tl 6s": 21, "Ir 5d": 13, "Ba 5d": 7, "the rest": 16}, "shares_of_the_highest_filled_state_percent": {"Ir 5d": 56, "O 2p": 40, "Ba 5d": 1, "the rest": 2}, "shares_of_the_lowest_empty_state_percent": {"O 2p": 35, "Ir 5d": 22, "Tl 6s": 12, "Ba 5d": 7, "the rest": 23}}, "ground_state": {"method": "r²SCAN", "program": "our DFT code", "energy_above_hull_meV_per_atom": 0, "magnetic_order": "none"}, "notes_on_the_results": {"notes": ["The highest energy at which Ba 5p holds most of the states is −11.95 eV, and the next band begins 0.35 eV above that.", "The remaining notes are on the crystal's structure and ground state.", "In our tests on compounds of Rh, Ir, Pd, Pt or Au with oxygen or a halogen, so narrow a gap in r²SCAN was typically 45 to 65% narrower than HSE06's, which may itself be too wide."]}, "run_times": {"this_property": ["Our DFT code, r²SCAN single point with density of states, 2 runs (22 atoms, 4×4×4 k-mesh, 8×8×8 k-mesh for the density of states): 29 to 38 s each on 16 vCPUs (Intel Xeon).", "Of these, the runs added for the analysis of the shells (methods run: r²SCAN) used 7.7 vCPU-minutes.", "Of these, the runs added for the analysis of the band edges (methods run: r²SCAN) used 10 vCPU-minutes.", "A calculation may also rest on runs that weren't added for it."]}}